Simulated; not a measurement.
{"series": "The size of N on a site of O in crystals with a gap, at the charge -1", "what_changes": "the host", "about": "These values are gathered from the members' own records, and the series may have further members that aren't given here. A pair of members is compared in the methods that have both. The methods disagree on it if two put it in opposite orders, each by more than any stated margin, and it's otherwise too close to tell if one is within that margin. Signs are counted likewise. A percentage is null where the mean size is within the margin. Agreement between methods doesn't show that they're right.", "quantities": [{"quantity": "the relaxation volume with the Fermi level tied to the valence band's edge, in Å³", "methods_and_checks": ["Plane-wave PAW DFT, from supercells' stresses, with each method on its own lattice. Against measurements, and as a share of their mean size, HSE06 missed the volumes of 12 dopants in Si, Ge, GaAs and diamond by 20% on average, the pressure shifts of 16 levels in Si, Ge, GaAs and InP by 19%, and the traceless dipoles of 6 defects in Si and diamond by 26%, with every clear sign right. Most of those levels' shifts are largely the band's own. No other host was checked, and so no oxide or nitride."], "members": [{"member": "anatase TiO2", "HSE06": 1.7, "DD-r²SCAN": 1.7, "r²SCAN": 1.4}, {"member": "bixbyite In2O3", "HSE06": 3.4, "DD-r²SCAN": 3.3, "r²SCAN": 3.2}, {"member": "bixbyite Sc2O3", "HSE06": 3.2, "DD-r²SCAN": 3.2, "r²SCAN": 3.2}, {"member": "bixbyite Y2O3", "HSE06": 4.0, "DD-r²SCAN": 4.0, "r²SCAN": 4.0}, {"member": "crystalline InGaZnO4 with Ga and Zn ordered", "HSE06": 1.3, "DD-r²SCAN": 1.2, "r²SCAN": 0.7}, {"member": "cuprite Cu2O", "DD-r²SCAN": -2.1, "r²SCAN": -1.8}, {"member": "hexagonal La2O3", "HSE06": 3.3, "DD-r²SCAN": 3.0}, {"member": "monoclinic HfO2", "HSE06": 2.3, "DD-r²SCAN": 3.6, "r²SCAN": 3.2}, {"member": "monoclinic ZrO2", "HSE06": 2.0, "DD-r²SCAN": 3.5, "r²SCAN": 3.4}, {"member": "orthorhombic Si2N2O", "HSE06": 4.1, "DD-r²SCAN": 4.2, "r²SCAN": 4.9}, {"member": "polar Hf0.5Zr0.5O2 with its cations ordered", "HSE06": 2.5, "DD-r²SCAN": 2.9, "r²SCAN": 2.7}, {"member": "polar orthorhombic HfO2", "HSE06": 2.7, "DD-r²SCAN": 2.9, "r²SCAN": 2.8}, {"member": "quartz-type GeO2", "HSE06": 2.1, "DD-r²SCAN": 1.7, "r²SCAN": 1.7}, {"member": "rhombohedral LaAlO3", "HSE06": 2.9, "DD-r²SCAN": 3.0, "r²SCAN": 2.9}, {"member": "rock-salt MgO", "HSE06": 5.0, "DD-r²SCAN": 5.0, "r²SCAN": 4.8}, {"member": "rutile GeO2", "HSE06": 3.0, "DD-r²SCAN": 2.9, "r²SCAN": 3.0}, {"member": "rutile SnO2", "HSE06": 3.5, "DD-r²SCAN": 3.4, "r²SCAN": 3.6}, {"member": "wurtzite ZnO", "HSE06": 0.8, "DD-r²SCAN": 0.7, "r²SCAN": 0.1}, {"member": "zircon-type HfSiO4", "HSE06": 3.3, "DD-r²SCAN": 3.2, "r²SCAN": 3.3}, {"member": "zircon-type ZrSiO4", "HSE06": 3.4, "DD-r²SCAN": 3.3, "r²SCAN": 3.4}, {"member": "α-Al2O3", "HSE06": 3.2, "DD-r²SCAN": 3.2, "r²SCAN": 3.2}, {"member": "α-quartz", "note": "This volume may depend on the supercell. The stress and the energies under pressure disagree on this volume."}, {"member": "β-Ga2O3", "HSE06": 3.8, "DD-r²SCAN": 3.8}, {"member": "θ-Al2O3", "HSE06": 3.6, "DD-r²SCAN": 3.5, "r²SCAN": 3.6}]}]}